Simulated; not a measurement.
{"material": "F-43m ZnSe(100) on Fm-3m MnSe(100)", "family": "junctions of semiconductors and insulators", "design": {"substrate": "MnSe", "film": "ZnSe", "fit": 1}, "method": "One abrupt interface between two stoichiometric slabs in vacuum, at 0 K, with the film strained to the substrate. Indices are on the axes of each space group's standard setting. Each crystal was relaxed beforehand in r²SCAN+rVV10 in VASP. The learned potential PET-MAD ranked its faces and endings, and with D3 chose the arrangement, and but for magnetic metals and some other magnets set the film's thinning and inner displacements and each slab's far face, which DFT holds as they are. r²SCAN+rVV10 in our DFT code (PAW, 480 eV, dipole correction) relaxed up to 6 Å on each side of the interface, and the same atoms of each slab alone, for up to three pairs of endings. The values are those of the pair with the highest work of separation less the cost of its two cuts, which is the potential's less what the bare slabs gain in DFT. Band edges are those of the unstrained bulk crystals in HSE06, plus any spin–orbit shift from r²SCAN in VASP, lined up by the atoms' potentials in each slab's middle, and followed to the interface along any field there.", "check_against_measurements": {"summary": "The valence offsets were compared with published measurements on 103 pairs, whatever face was measured, and the conduction offsets on 40, many of them derived from measured gaps. They were 0.91 and 0.93 eV off (root mean square). Half of the valence offsets were within 0.38 eV, but 19 missed by over 1 eV, and the worst by 3.9 eV. Sorted afterwards, those with a face that is said to be made neutral by a partly filled plane, or with a warning of a field, did no better than predicting no change, and those with a gap of over 6 eV were about 1.2 eV off. The work and the dipole are unchecked. About a fifth of the library was added after this comparison: most of its magnets, ordered alloys and semimetals, every crystal of over 24 atoms, and those with Pr, Nd or a noble gas.", "properties": {"valence offset": {"bar": "missed, with a mean error in a change of 0.92 eV, against a bar of 0.35 and 1.76 for predicting no change", "least_change_taken_as_resolved": "0.95 eV"}, "conduction offset": {"bar": "missed, with a mean error in a change of 0.70 eV, against a bar of 0.35 and 1.42 for predicting no change", "least_change_taken_as_resolved": "0.95 eV"}}}, "known_limit": "Our DFT code often warns that a k-mesh, which is shifted off Γ, lacks the crystal's symmetry. For 107 bulk crystals with that warning, the HSE06 gaps were within 0.1 eV of VASP's. Its effect on the slabs is untested.", "warnings": ["HSE06 can miss a magnet's gap by over 1 eV. It makes those of iron(III)'s and chromium(III)'s oxides too wide, and those of manganese(II)'s compounds too narrow.", "Nothing tests how far the two crystals would react in time, or whether this interface could be grown. Other faces, endings or oxygen contents can give very different values."], "caution": "Some of these results are doubtful; see the notes after them.", "substrate": {"formula": "MnSe", "space_group": "Fm-3m", "lattice_lengths_A": [5.398, 5.398, 5.398], "face": "(100)", "cells_in_the_ending": 1, "outer_planes_before_relaxing": "Mn₂Se₂, Mn₂Se₂ at 2.7 Å", "on_the_relaxed_bare_face": "each element's outermost atom lies at a depth of 0.0 Å for Se and 0.3 Å for Mn", "space_group_note": "The group is that without the spins. The cell was relaxed in a magnetic order of lower symmetry.", "hse06_gap_eV": 2.2, "r2scan_rvv10_gap_without_spin_orbit_coupling_eV": 1.45, "spin_orbit_coupling_included": true, "bare_ionisation_energy_eV": 4.96, "bare_electron_affinity_eV": 2.76}, "film": {"formula": "ZnSe", "space_group": "F-43m", "lattice_lengths_A": [5.645, 5.645, 5.645], "face": "(100)", "cells_in_the_ending": 2, "outer_planes_before_relaxing": "Zn, Se₂ at 1.4 Å, Zn₂ at 2.8 Å", "on_the_relaxed_bare_face": "each element's outermost atom lies at a depth of 0.0 Å for Zn and 0.2 Å for Se", "note": "The lattice lengths are the unstrained crystal's, and the bare levels the strained film's.", "hse06_gap_eV": 2.34, "r2scan_rvv10_gap_without_spin_orbit_coupling_eV": 1.87, "spin_orbit_coupling_included": true, "bare_ionisation_energy_eV": 5.68, "bare_electron_affinity_eV": 3.34}, "fit": "4 cells of ZnSe(100) on 2 of MnSe(100), with [01-1] along [01-1], in 58.3 Å² and 128 atoms; the film is strained by −4.3% and −4.4% in the plane and +5.0% along its normal", "values": {"valence_offset_eV": -0.42, "conduction_offset_eV": -0.28, "work_of_separation_J_per_m2": 0.86, "shortest_distance_across_A": 2.68, "interface_dipole_eV": 0.3, "alignment": "staggered (type II), with the lower conduction edge in ZnSe and the higher valence edge in MnSe"}, "standard_errors": {}, "definitions": {"valence_offset_eV": "The film's valence edge less the substrate's.", "conduction_offset_eV": "The film's conduction edge less the substrate's.", "work_of_separation_J_per_m2": "The energy to part the interface into two relaxed slabs, with the film still strained.", "shortest_distance_across_A": "The shortest distance between an atom of the substrate and one of the film.", "interface_dipole_eV": "How far joining raises the film's levels against the substrate's, from where a common vacuum level puts them."}, "search": ["the learned potential PET-MAD, with D3's dispersion, relaxed 32 placings of 2 pairs of endings, and has a work of separation of 0.85 J/m² for this one", "MnSe ends, before relaxing and in one cell of its face, in Mn₂Se₂, Mn₂Se₂ at 2.7 Å", "ZnSe(100) is made neutral by a partly filled outer plane, and ends, before relaxing and in 2 cells of its face, in Zn, Se₂ at 1.4 Å, Zn₂ at 2.8 Å", "the potential has no spin, and was given Mg in place of Mn"], "other_endings": ["in the same DFT with ZnSe ending in Se, Zn₂ at 1.4 Å, Se₂ at 2.8 Å, which ranks 0.83 J/m² behind: valence offset −2.43 eV, conduction offset −2.28 eV, dipole −0.16 eV and work of separation 0.29 J/m², with a bare ionisation energy of 7.23 eV for ZnSe and Se–Mn nearest across (its joined cell's furthest atom, of Se, moved 0.70 Å; less sure, for charge in r²SCAN's own bands)"], "bonding": "shortest distance across 2.68 Å (Zn–Se, the film's atom first); contacts within 1.17 times their covalent radii and 0.7 Å of both atoms' shortest: Zn–Se 6.9 per nm² at 2.68–2.70 Å, Se–Mn 6.9 per nm² at 2.80 Å, Zn–Mn 6.9 per nm² at 2.88 Å", "magnetism": ["bulk MnSe is antiferromagnetic, with 4.4 µB on Mn, which came lowest from 3 collinear starts in VASP's r²SCAN before it was relaxed, by 59 meV for each magnetic atom; longer and non-collinear orders weren't tried, and the real crystal's may differ", "in our DFT code's spheres, which differ from VASP's, its magnetic atoms nearest the interface have 4.3 µB on Mn, against 4.3 µB on Mn at the bare face; inside the slab they have 4.4 µB on Mn", "MnSe's cells are counted as magnetic ones, and its slab's moments needn't cancel", "MnSe's spin–orbit shifts are for one arbitrary direction of its spins", "with spins started as in the bulk, the joined cell has 0.0 µB, and its parts 0.0"], "moments_of_the_structures_atoms_bohr_magnetons": [4.36, 0.02, -4.36, -0.02, 4.38, -0.01, -4.38, 0.01, 4.36, 0.0, -4.36, -0.0, 4.35, -0.0, -4.35, 0.0, 4.35, 0.0, -4.35, -0.0, 4.35, 0.0, -4.35, -0.0, 4.36, -0.0, -4.36, 0.0, 4.36, -0.0, -4.36, 0.0, 4.33, -0.01, -4.33, 0.01, 4.36, 0.02, -4.36, -0.02, 4.38, -0.01, -4.38, 0.01, 4.36, 0.0, -4.36, -0.0, 4.35, -0.0, -4.35, 0.0, 4.35, 0.0, -4.35, -0.0, 4.35, 0.0, -4.35, -0.0, 4.36, -0.0, -4.36, 0.0, 4.36, -0.0, -4.36, 0.0, 4.33, -0.01, -4.33, 0.01, 0.0, -0.0, 0.0, -0.0, 0.0, 0.0, 0.0, -0.0, -0.0, -0.0, -0.0, 0.0, -0.0, -0.0, 0.0, 0.0, 0.0, 0.0, 0.0, -0.0, 0.0, 0.0, -0.0, -0.0, -0.0, -0.01, -0.01, 0.0, -0.0, -0.0, -0.0, 0.0, -0.0, 0.0, 0.0, -0.0, -0.0, 0.0, 0.0, -0.0, 0.0, 0.0, -0.0, -0.0, -0.0, -0.0, -0.0, 0.0, -0.0, -0.0, 0.0, 0.0, 0.0, 0.01, 0.01, -0.0], "structure": {"cell_A": [[0.0, 7.63, 0.0], [-7.639, 0.0, 0.0], [0.0, 0.0, 56.0]], "symbols": "Mn Se Mn Se Mn Se Mn Se Mn Se Mn Se Mn Se Mn Se Mn Se Mn Se Mn Se Mn Se Mn Se Mn Se Mn Se Mn Se Mn Se Mn Se Mn Se Mn Se Mn Se Mn Se Mn Se Mn Se Mn Se Mn Se Mn Se Mn Se Mn Se Mn Se Mn Se Mn Se Mn Se Mn Se Mn Se Mn Se Zn Se Se Zn Zn Se Se Zn Zn Se Se Zn Zn Se Se Zn Zn Se Se Zn Zn Se Se Zn Zn Se Se Zn Zn Se Se Zn Zn Se Se Zn Zn Se Se Zn Zn Se Se Zn Zn Se Se Zn Zn Se Se Zn Zn Se Se Zn", "substrate_atoms": 72, "positions_from_the_learned_potential_A": [[-3.82, 7.61, 6.93], [-1.91, 1.88, 6.71], [-3.82, 3.79, 6.93], [-1.91, 5.69, 6.71], [-1.91, 1.88, 9.46], [-3.82, 3.79, 9.57], [-1.91, 5.7, 9.46], [-3.82, 7.6, 9.57], [-3.82, 3.79, 12.28], [-1.91, 5.7, 12.28], [-3.82, 7.6, 12.28], [-1.91, 1.88, 12.28], [-1.91, 5.7, 14.97], [-3.82, 7.61, 14.97], [-1.91, 1.88, 14.97], [-3.82, 3.79, 14.97], [-3.82, 7.61, 17.67], [-1.91, 1.89, 17.67], [-3.82, 3.8, 17.67], [-1.91, 5.7, 17.67], [-1.91, 1.89, 20.37], [-3.82, 3.8, 20.37], [-1.91, 5.71, 20.37], [-3.82, 7.62, 20.37], [-3.82, 3.81, 23.07], [-1.91, 5.71, 23.07], [-3.82, 7.62, 23.07], [-1.91, 1.9, 23.07], [-1.91, 5.78, 25.81], [-3.86, 7.62, 25.81], [-1.91, 1.84, 25.8], [-3.77, 3.81, 25.81], [-3.99, 7.63, 28.5], [-1.91, 1.8, 28.55], [-0.17, 3.81, 28.49], [-1.91, 5.82, 28.55], [-0.0, 7.61, 6.93], [-5.73, 1.88, 6.71], [-0.0, 3.79, 6.93], [-5.73, 5.69, 6.71], [-5.73, 1.88, 9.46], [-0.0, 3.79, 9.57], [-5.73, 5.7, 9.46], [-0.0, 7.6, 9.57], [-7.64, 3.79, 12.28], [-5.73, 5.7, 12.28], [-7.64, 7.6, 12.28], [-5.73, 1.88, 12.28], [-5.73, 5.7, 14.97], [-7.64, 7.61, 14.97], [-5.73, 1.88, 14.97], [-7.64, 3.79, 14.97], [-7.64, 7.61, 17.67], [-5.73, 1.89, 17.67], [-7.64, 3.8, 17.67], [-5.73, 5.7, 17.67], [-5.73, 1.89, 20.37], [-7.64, 3.8, 20.37], [-5.73, 5.71, 20.37], [-7.64, 7.62, 20.37], [-7.64, 3.81, 23.07], [-5.73, 5.71, 23.07], [-7.64, 7.62, 23.07], [-5.73, 1.9, 23.07], [-5.73, 5.66, 25.8], [-7.59, 7.62, 25.81], [-5.73, 1.96, 25.81], [-0.04, 3.81, 25.81], [-7.46, 7.63, 28.49], [-5.73, 2.0, 28.55], [-3.65, 3.81, 28.49], [-5.73, 5.62, 28.55], [-7.63, 1.91, 49.29], [-7.63, 4.12, 49.13], [-3.8, 3.51, 49.13], [-5.72, 7.63, 47.59], [-5.71, 3.81, 47.6], [-5.73, 1.91, 46.1], [-5.7, 5.72, 46.1], [-7.63, 1.91, 44.62], [-3.81, 1.91, 44.62], [-7.63, 3.82, 43.14], [-3.81, 3.82, 43.14], [-5.72, 0.0, 41.66], [-5.72, 3.82, 41.66], [-5.72, 1.91, 40.18], [-5.72, 5.72, 40.18], [-3.81, 5.72, 38.7], [-7.63, 5.72, 38.7], [-7.63, 3.82, 37.22], [-3.81, 3.82, 37.22], [-5.72, 7.63, 35.73], [-5.72, 3.82, 35.75], [-5.72, 1.92, 34.27], [-5.72, 5.71, 34.26], [-3.81, 5.72, 32.78], [-7.63, 5.72, 32.78], [-0.25, 3.81, 31.31], [-3.56, 3.81, 31.31], [-5.73, 3.83, 30.53], [-3.81, 5.73, 49.29], [-3.81, 0.31, 49.13], [-7.62, 7.33, 49.13], [-1.9, 3.81, 47.59], [-1.9, 7.63, 47.6], [-1.91, 5.72, 46.1], [-1.88, 1.91, 46.1], [-3.81, 5.72, 44.62], [-7.63, 5.72, 44.62], [-3.81, 0.0, 43.14], [-7.63, 0.0, 43.14], [-1.9, 3.82, 41.66], [-1.9, 0.0, 41.66], [-1.9, 5.72, 40.18], [-1.9, 1.91, 40.18], [-7.63, 1.91, 38.7], [-3.81, 1.91, 38.7], [-3.81, 0.0, 37.22], [-7.63, 0.0, 37.22], [-1.9, 3.81, 35.73], [-1.9, 0.0, 35.75], [-1.9, 5.74, 34.27], [-1.9, 1.89, 34.26], [-7.63, 1.91, 32.78], [-3.81, 1.91, 32.78], [-4.07, 7.63, 31.31], [-7.38, 7.63, 31.31], [-1.9, 0.02, 30.52]], "relaxed_positions_A": [[-3.82, 7.61, 6.93], [-1.91, 1.88, 6.71], [-3.82, 3.79, 6.93], [-1.91, 5.69, 6.71], [-1.91, 1.88, 9.46], [-3.82, 3.79, 9.57], [-1.91, 5.7, 9.46], [-3.82, 7.6, 9.57], [-3.82, 3.79, 12.28], [-1.91, 5.7, 12.28], [-3.82, 7.6, 12.28], [-1.91, 1.88, 12.28], [-1.91, 5.7, 14.97], [-3.82, 7.61, 14.97], [-1.91, 1.88, 14.97], [-3.82, 3.79, 14.97], [-3.82, 7.61, 17.67], [-1.91, 1.89, 17.67], [-3.82, 3.8, 17.67], [-1.91, 5.7, 17.67], [-1.91, 1.89, 20.37], [-3.82, 3.8, 20.37], [-1.91, 5.71, 20.37], [-3.82, 7.62, 20.37], [-3.82, 3.81, 23.07], [-1.91, 5.71, 23.07], [-3.82, 7.62, 23.07], [-1.91, 1.9, 23.07], [-1.91, 5.79, 25.81], [-3.87, 7.62, 25.79], [-1.91, 1.82, 25.8], [-3.76, 3.8, 25.79], [-3.98, 7.64, 28.49], [-1.91, 1.82, 28.5], [-0.16, 3.83, 28.49], [-1.91, 5.81, 28.5], [-0.0, 7.61, 6.93], [-5.73, 1.88, 6.71], [-0.0, 3.79, 6.93], [-5.73, 5.69, 6.71], [-5.73, 1.88, 9.46], [-0.0, 3.79, 9.57], [-5.73, 5.7, 9.46], [-0.0, 7.6, 9.57], [-7.64, 3.79, 12.28], [-5.73, 5.7, 12.28], [-7.64, 7.6, 12.28], [-5.73, 1.88, 12.28], [-5.73, 5.7, 14.97], [-7.64, 7.61, 14.97], [-5.73, 1.88, 14.97], [-7.64, 3.79, 14.97], [-7.64, 7.61, 17.67], [-5.73, 1.89, 17.67], [-7.64, 3.8, 17.67], [-5.73, 5.7, 17.67], [-5.73, 1.89, 20.37], [-7.64, 3.8, 20.37], [-5.73, 5.71, 20.37], [-7.64, 7.62, 20.37], [-7.64, 3.81, 23.07], [-5.73, 5.71, 23.07], [-7.64, 7.62, 23.07], [-5.73, 1.9, 23.07], [-5.73, 5.63, 25.8], [-7.58, 7.62, 25.79], [-5.73, 1.97, 25.81], [-0.05, 3.8, 25.79], [-7.47, 7.64, 28.48], [-5.73, 2.0, 28.5], [-3.65, 3.83, 28.48], [-5.73, 5.63, 28.5], [-7.63, 1.91, 49.3], [-7.63, 4.12, 49.13], [-3.81, 3.51, 49.13], [-5.72, 7.63, 47.6], [-5.72, 3.81, 47.61], [-5.73, 1.91, 46.11], [-5.71, 5.72, 46.11], [-7.63, 1.91, 44.63], [-3.81, 1.91, 44.63], [-7.63, 3.81, 43.15], [-3.81, 3.81, 43.15], [-5.72, -0.0, 41.67], [-5.72, 3.81, 41.67], [-5.72, 1.91, 40.19], [-5.72, 5.72, 40.19], [-3.81, 5.72, 38.71], [-7.63, 5.72, 38.71], [-7.63, 3.81, 37.22], [-3.81, 3.81, 37.22], [-5.72, 7.63, 35.73], [-5.72, 3.81, 35.75], [-5.72, 1.92, 34.26], [-5.72, 5.71, 34.26], [-3.81, 5.72, 32.77], [-7.63, 5.72, 32.77], [-0.26, 3.81, 31.28], [-3.55, 3.81, 31.28], [-5.73, 3.83, 30.48], [-3.81, 5.72, 49.3], [-3.81, 0.31, 49.13], [-7.63, 7.33, 49.13], [-1.9, 3.81, 47.6], [-1.9, 7.63, 47.61], [-1.91, 5.72, 46.11], [-1.89, 1.9, 46.11], [-3.81, 5.72, 44.63], [-7.63, 5.72, 44.63], [-3.81, -0.0, 43.15], [-7.63, -0.0, 43.15], [-1.9, 3.81, 41.67], [-1.9, -0.0, 41.67], [-1.9, 5.72, 40.19], [-1.9, 1.91, 40.19], [-7.63, 1.91, 38.71], [-3.81, 1.91, 38.71], [-3.81, -0.0, 37.22], [-7.63, -0.0, 37.22], [-1.9, 3.81, 35.73], [-1.9, -0.0, 35.75], [-1.9, 5.74, 34.26], [-1.9, 1.89, 34.26], [-7.63, 1.91, 32.77], [-3.81, 1.91, 32.77], [-4.08, 7.63, 31.28], [-7.37, 7.63, 31.28], [-1.9, 0.02, 30.48]], "largest_force_eV_per_A": 0.033}, "notes_on_the_results": {"warnings": ["ZnSe's bare levels, and so the dipole, are those of its partly filled plane, and may be far from a real surface's. So may the line-up, where the crystals hardly bond.", "Alone, the slab of ZnSe has rearranged, moving an atom of Zn by 1.2 Å, much as in the joined cell. Its bare levels are that slab's, and the work is measured against it."]}, "run_times": ["structure search with the learned potential PET-MAD and D3 (128 atoms): 281 s on 16 vCPUs (AMD EPYC).", "r²SCAN+rVV10 potentials and edges of a bulk crystal in our DFT code, 2 runs (2 to 4 atoms): 5 to 10 s each on 16 vCPUs (AMD EPYC, Intel Xeon).", "HSE06 band edges of a bulk crystal in our DFT code, 2 runs (2 to 4 atoms): 6 to 18 s each on 16 vCPUs (AMD EPYC).", "r²SCAN+rVV10 relaxation of a slab in our DFT code, 5 runs (56 to 128 atoms): 37 to 1,482 s each on 16 vCPUs (AMD EPYC, Intel Xeon).", "r²SCAN+rVV10 single point of a slab in our DFT code, 2 runs (128 atoms): 367 to 433 s each on 60 vCPUs (Intel Xeon).", "r²SCAN+rVV10 single point of a slab in our DFT code, 3 runs (56 to 72 atoms): 87 to 197 s each on 16 vCPUs (AMD EPYC, Intel Xeon)."]}